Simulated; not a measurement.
{"formula": "V2Ru3Pd3", "space_group": "Pmmm", "property": "magnetic ground state among collinear orders", "method": {"name": "r²SCAN", "program": "dft", "known_error": "On metals of V to Ni other than oxides and halides in our tests, it told rightly whether a magnet has a net moment or is an antiferromagnet in 82 of 96, made strong magnets' net moments 14% too large on average, and gave moments to 13 of 22 that have no magnetic order. Its competing phases and elements may have used any of our builds. Put on one zero, their energies agreed within 0.13 meV per atom in nine of ten, but about one magnetic run in fifty ended in another state."}, "values": {"magnetic_order": "none", "kind_of_order_is_decided_in_this_method": true, "net_moment_μB_per_formula_unit": 0.0}, "structure": {"cell": {"a": 3.798, "b": 3.904, "c": 7.428}, "sites": [["V", "2q", 0, 0, 0.2416], ["Ru", "1b", 0.5, 0, 0], ["Ru", "1d", 0.5, 0, 0.5], ["Ru", "1e", 0, 0.5, 0], ["Pd", "1g", 0, 0.5, 0.5], ["Pd", "2t", 0.5, 0.5, 0.2496]], "relaxed_in": "r²SCAN", "starting_structure": "a guess, made by putting other elements into a known structure and scaling its cell"}, "ground_state": {"method": "r²SCAN", "program": "dft", "energy_above_hull_meV_per_atom": 113}, "notes_on_the_results": {"notes": ["No lower state came from starting with parallel or opposed spins."]}}